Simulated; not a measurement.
{"series": "Thermal ALD from MoBr4 and SiHCl3 and then H2", "what_changes": "the film or its face", "about": "These values are gathered from the members' own records, and the series may have further members that aren't given here. A pair of members is compared in the methods that have both. The methods disagree on it if two put it in opposite orders, each by more than any stated margin, and it's otherwise too close to tell if one is within that margin. Signs are counted likewise. A percentage is null where the mean size is within the margin. Agreement between methods doesn't show that they're right.", "quantities": [{"quantity": "the lowest temperature at which the film grows, limited or not, in K", "methods_and_checks": ["Our own mean-field simulations of thermal ALD on one face of the film, every 25 °C from 50 to 650 °C, with rate constants from plane-wave DFT: rev-vdW-DF2's structures and vibrations, and each functional's single points. Doses are 10 Pa of the precursor for 2 s and 100 Pa of each co-reactant for 10 s. optB88-vdW is close kin to rev-vdW-DF2, and RPBE has no dispersion, which can give a molecule a false barrier to landing. The model has only the film's own surface and buries free carbon only where a quantity says so, so it can miss the decomposition that ends a real window. It assumes that by-products never return, so that an uphill cycle can run, that a dose of Si or B limits itself, and that just one layer of a compound film can react in a cycle, and mixes freely. It also assumes that H and a co-reactant's own species don't crowd the precursor's, though in DFT's layers they do. Many windows rest on that, so a note gives rev-vdW-DF2's value with shared crowding where it differs. Each cycle has its own list of steps, whose choice can change a carbon-bearing precursor's growth hundreds of times, and decide whether there is any. A full layer can jam, since a step's products need their whole size in it, which can give a false lack of growth. Growth counts as the film's where it's near its composition, the precursor doesn't go on depositing with its residues, and no one foreign solid stays favoured, with over one atom a nm² of its foreign elements on the face, through all the doses (in unlimited growth, the precursor's) of the last cycle, or of most of the last ones where they swing. One usually is after some dose, so a real film may be impure. Growth doesn't count as self-limited where a longer dose of the precursor, or of a co-reactant with Al or Zn, was found to raise the deposit steeply, to several layers. All four functionals put every checked deposition from a halide, a carbonyl or RuO4 too far uphill, by about half of its enthalpy's mean size, so a lack of growth, or etching, may be false even where they agree. This model missed our pass mark against published processes (70% of each outcome right, and temperatures within 50 K, better than guessing their median and 75% in order). So did an earlier version, whose cases guided its changes. It ran at its own doses, on flat faces, and is fitted to no case, but wasn't built blind to any. Growth counted, self-limited or not, at any temperature that the paper tried, unless one foreign solid stayed favoured. The figures are rev-vdW-DF2's. Its new cases are too few for a pass. Of 6 processes that grew the metal, it grew it in 3, but all of those are just old cases with one more dose. In 6 that grew an oxide or a nitride, it grew no metal, but nothing else either. For 7 precursors, its temperatures of decomposition were a mean 219 K from the published ones (42% of the absolute temperature; +162 K with its sign), or 120 K (23%; +40 K) if their carbon can become graphite, against 85 K for guessing their median. Many of the published ones are only upper bounds, and one is disputed. On the old cases, which are no test of the changes, it grew the metal in 19 of the 24 that did (RPBE in 4, and rev-vdW-DF2 in 2 if every adsorbate crowds every other), and wrongly in 3 of the 11 that didn't. It was off by 78 K (16%; +58 K) in 18 lowest reported temperatures of growth, against 47 K for guessing, and by 267 K (50%; +255 K) in 8 of decomposition, or 126 K (24%; +37 K) with graphite, against 86 K. Temperatures outside 50 to 650 °C count as those ends, and without graphite 9 of the 15 precursors didn't decompose below 650 °C. Most of the processes that grew the metal burn the ligands of Ru, Rh or Ir, and none confirms the model's growth from a chloride, or of a silicide or an aluminide. The model also missed our pass mark on published processes for Co, Cu, Ni, Pt, W and four nitrides, with no silicide or aluminide among them. They were listed beforehand, but the model was then changed after runs on closely related cycles, and a few weren't calculated. In rev-vdW-DF2 it grew the metal in 13 of 15 that did (7 if every adsorbate crowds every other, and 4 in RPBE), though two of those were only a Cu precursor's own decomposition. The count stayed at 13 until more of nitrogen's steps were added, which made it 14, but that came after these results had been seen, so the gain is no test. It grew the metal in just 2 of 12 more that had been set aside as poorer tests. It grew a conducting nitride in 2 of 10 that did, and only from 450 °C. Of 28 that gave an oxide, another nitride or nothing, it wrongly grew the conductor in 11 (4 with that crowding), and nothing in 14. With O₂ or O₃ as the only co-reactant, all 12 processes of Co, Cu, Ni and W really gave oxides, but it gave the metal in 7. It was off by a mean 122 K (23% of the absolute temperature; +89 K with its sign) in 11 lowest reported temperatures of growth, most of all on the nitrides, against 79 K for guessing their median. In 11 temperatures of decomposition, many only bounds and none on Cu or Ni, it was off by 264 K (51%; +264 K), or 135 K (26%; +84 K) with graphite, against 66 K. Those figures count as 650 °C the 2 that didn't grow below that, and the 7 that didn't decompose (1 with graphite)."], "members": [{"member": "Mo₃Si(110)", "note": "None up to 923 K in r²SCAN+rVV10. With shared crowding, 473 K. At 175 °C rev-vdW-DF2 favours solid MoBr2 after MoBr4, by 0.18 eV an atom. The model keeps such atoms on top, for another dose to remove, so a real film may be less pure, or that solid. Any metal from the precursor by itself grows at this compound face's rates, though it would soon cover the face, so such growth may be false. MoBr3 leaves as fast as its vapour pressure in the model allows at 400 °C in r²SCAN+rVV10. That rate is an upper bound, and the pressure can be several powers of ten off, so any etching, onset or end of growth there is unsure. Up to 400 °C the film is etched as MoCl4 in only some functionals (400 °C in RPBE), so that may be their error.", "rev-vdW-DF2": 423.0, "optB88-vdW": 423.0, "RPBE": 498.0}, {"member": "Mo₅Si₃(110)", "note": "None up to 923 K in rev-vdW-DF2, optB88-vdW and RPBE. Any metal from the precursor by itself grows at this compound face's rates, though it would soon cover the face, so such growth may be false. MoBr3 leaves as fast as its vapour pressure in the model allows at 350 to 400 °C in rev-vdW-DF2; 400 to 425 °C in r²SCAN+rVV10; 375 to 400 °C in optB88-vdW. That rate is an upper bound, and the pressure can be several powers of ten off, so any etching, onset or end of growth there is unsure.", "r²SCAN+rVV10": 723.0}, {"member": "hexagonal MoSi₂(10-11)", "note": "None up to 923 K in rev-vdW-DF2, r²SCAN+rVV10, optB88-vdW and RPBE. Any metal from the precursor by itself grows at this compound face's rates, though it would soon cover the face, so such growth may be false. MoBr3 leaves as fast as its vapour pressure in the model allows at 400 °C in r²SCAN+rVV10. That rate is an upper bound, and the pressure can be several powers of ten off, so any etching, onset or end of growth there is unsure. Up to 400 °C the film is etched as MoBr3 in only some functionals (400 °C in RPBE), so that may be their error. At 400 °C that gas's vapour pressure is about 1e-4 Pa in rev-vdW-DF2, 1e-5 Pa in r²SCAN+rVV10, 1e-4 Pa in optB88-vdW and 1e8 Pa in RPBE. In rev-vdW-DF2 at 375 to 400 °C a dose converts or removes nearly all of the main solid in the one layer within reach, so with a deeper reach it might go on. Near or below the simulated amounts of Br* and Cl*, DFT's layers rebuild the face or react, so their saturation is unsure, and a real face may go on reacting."}, {"member": "tetragonal MoSi₂(110)", "note": "With shared crowding, 623 K. Any metal from the precursor by itself grows at this compound face's rates, though it would soon cover the face, so such growth may be false. MoBr3 leaves as fast as its vapour pressure in the model allows at 350 to 400 °C in rev-vdW-DF2; 400 to 500 °C in r²SCAN+rVV10; 375 to 425 °C in optB88-vdW. That rate is an upper bound, and the pressure can be several powers of ten off, so any etching, onset or end of growth there is unsure. In rev-vdW-DF2 at 350 to 400 °C a dose converts or removes nearly all of the main solid in the one layer within reach, so with a deeper reach it might go on.", "rev-vdW-DF2": 423.0, "r²SCAN+rVV10": 498.0, "optB88-vdW": 398.0, "RPBE": 448.0}, {"member": "tetragonal MoSi₂(112)", "note": "None up to 923 K in rev-vdW-DF2, r²SCAN+rVV10, optB88-vdW and RPBE. Any metal from the precursor by itself grows at this compound face's rates, though it would soon cover the face, so such growth may be false. MoBr3 leaves as fast as its vapour pressure in the model allows at 400 °C in r²SCAN+rVV10. That rate is an upper bound, and the pressure can be several powers of ten off, so any etching, onset or end of growth there is unsure."}], "agreement": {"margin": 25.0, "all methods but RPBE": {"on_each_member's_sign": {"agree": 2, "disagree": 0}, "on_each_pair's_order": {"agree": 0, "disagree": 0, "too_close_to_tell": 1}}, "all methods": {"on_each_member's_sign": {"agree": 2, "disagree": 0}, "on_each_pair's_order": {"agree": 0, "disagree": 0, "too_close_to_tell": 1}}, "optB88-vdW against rev-vdW-DF2": {"on_each_member's_sign": {"agree": 2, "disagree": 0}, "on_each_pair's_order": {"agree": 0, "disagree": 0, "too_close_to_tell": 1}, "mean_difference": -12.5, "mean_absolute_difference_as_percent_of_the_mean_size": 3.0, "mean_absolute_difference_in_changes_between_members_as_percent_of_their_mean_size": null}, "RPBE against rev-vdW-DF2": {"on_each_member's_sign": {"agree": 2, "disagree": 0}, "on_each_pair's_order": {"agree": 0, "disagree": 0, "too_close_to_tell": 1}, "mean_absolute_difference_as_percent_of_the_mean_size": 11.8, "mean_absolute_difference_in_changes_between_members_as_percent_of_their_mean_size": null}}}, {"quantity": "the lowest temperature at which the precursor by itself goes on depositing its metal, or a carbide, nitride, oxide or phosphide of it, in K", "methods_and_checks": ["Our own mean-field simulations of thermal ALD on one face of the film, every 25 °C from 50 to 650 °C, with rate constants from plane-wave DFT: rev-vdW-DF2's structures and vibrations, and each functional's single points. Doses are 10 Pa of the precursor for 2 s and 100 Pa of each co-reactant for 10 s. optB88-vdW is close kin to rev-vdW-DF2, and RPBE has no dispersion, which can give a molecule a false barrier to landing. The model has only the film's own surface and buries free carbon only where a quantity says so, so it can miss the decomposition that ends a real window. It assumes that by-products never return, so that an uphill cycle can run, that a dose of Si or B limits itself, and that just one layer of a compound film can react in a cycle, and mixes freely. It also assumes that H and a co-reactant's own species don't crowd the precursor's, though in DFT's layers they do. Many windows rest on that, so a note gives rev-vdW-DF2's value with shared crowding where it differs. Each cycle has its own list of steps, whose choice can change a carbon-bearing precursor's growth hundreds of times, and decide whether there is any. A full layer can jam, since a step's products need their whole size in it, which can give a false lack of growth. Growth counts as the film's where it's near its composition, the precursor doesn't go on depositing with its residues, and no one foreign solid stays favoured, with over one atom a nm² of its foreign elements on the face, through all the doses (in unlimited growth, the precursor's) of the last cycle, or of most of the last ones where they swing. One usually is after some dose, so a real film may be impure. Growth doesn't count as self-limited where a longer dose of the precursor, or of a co-reactant with Al or Zn, was found to raise the deposit steeply, to several layers. All four functionals put every checked deposition from a halide, a carbonyl or RuO4 too far uphill, by about half of its enthalpy's mean size, so a lack of growth, or etching, may be false even where they agree. This model missed our pass mark against published processes (70% of each outcome right, and temperatures within 50 K, better than guessing their median and 75% in order). So did an earlier version, whose cases guided its changes. It ran at its own doses, on flat faces, and is fitted to no case, but wasn't built blind to any. Growth counted, self-limited or not, at any temperature that the paper tried, unless one foreign solid stayed favoured. The figures are rev-vdW-DF2's. Its new cases are too few for a pass. Of 6 processes that grew the metal, it grew it in 3, but all of those are just old cases with one more dose. In 6 that grew an oxide or a nitride, it grew no metal, but nothing else either. For 7 precursors, its temperatures of decomposition were a mean 219 K from the published ones (42% of the absolute temperature; +162 K with its sign), or 120 K (23%; +40 K) if their carbon can become graphite, against 85 K for guessing their median. Many of the published ones are only upper bounds, and one is disputed. On the old cases, which are no test of the changes, it grew the metal in 19 of the 24 that did (RPBE in 4, and rev-vdW-DF2 in 2 if every adsorbate crowds every other), and wrongly in 3 of the 11 that didn't. It was off by 78 K (16%; +58 K) in 18 lowest reported temperatures of growth, against 47 K for guessing, and by 267 K (50%; +255 K) in 8 of decomposition, or 126 K (24%; +37 K) with graphite, against 86 K. Temperatures outside 50 to 650 °C count as those ends, and without graphite 9 of the 15 precursors didn't decompose below 650 °C. Most of the processes that grew the metal burn the ligands of Ru, Rh or Ir, and none confirms the model's growth from a chloride, or of a silicide or an aluminide. The model also missed our pass mark on published processes for Co, Cu, Ni, Pt, W and four nitrides, with no silicide or aluminide among them. They were listed beforehand, but the model was then changed after runs on closely related cycles, and a few weren't calculated. In rev-vdW-DF2 it grew the metal in 13 of 15 that did (7 if every adsorbate crowds every other, and 4 in RPBE), though two of those were only a Cu precursor's own decomposition. The count stayed at 13 until more of nitrogen's steps were added, which made it 14, but that came after these results had been seen, so the gain is no test. It grew the metal in just 2 of 12 more that had been set aside as poorer tests. It grew a conducting nitride in 2 of 10 that did, and only from 450 °C. Of 28 that gave an oxide, another nitride or nothing, it wrongly grew the conductor in 11 (4 with that crowding), and nothing in 14. With O₂ or O₃ as the only co-reactant, all 12 processes of Co, Cu, Ni and W really gave oxides, but it gave the metal in 7. It was off by a mean 122 K (23% of the absolute temperature; +89 K with its sign) in 11 lowest reported temperatures of growth, most of all on the nitrides, against 79 K for guessing their median. In 11 temperatures of decomposition, many only bounds and none on Cu or Ni, it was off by 264 K (51%; +264 K), or 135 K (26%; +84 K) with graphite, against 66 K. Those figures count as 650 °C the 2 that didn't grow below that, and the 7 that didn't decompose (1 with graphite)."], "members": [{"member": "Mo₃Si(110)", "note": "None up to 923 K in r²SCAN+rVV10 and RPBE. Any metal from the precursor by itself grows at this compound face's rates, though it would soon cover the face, so such growth may be false. MoBr3 leaves as fast as its vapour pressure in the model allows at 400 °C in r²SCAN+rVV10. That rate is an upper bound, and the pressure can be several powers of ten off, so any etching, onset or end of growth there is unsure.", "rev-vdW-DF2": 648.0, "optB88-vdW": 698.0}, {"member": "Mo₅Si₃(110)", "note": "None up to 923 K in RPBE. Any metal from the precursor by itself grows at this compound face's rates, though it would soon cover the face, so such growth may be false. MoBr3 leaves as fast as its vapour pressure in the model allows at 400 °C in r²SCAN+rVV10. That rate is an upper bound, and the pressure can be several powers of ten off, so any etching, onset or end of growth there is unsure.", "rev-vdW-DF2": 823.0, "r²SCAN+rVV10": 873.0, "optB88-vdW": 798.0}, {"member": "hexagonal MoSi₂(10-11)", "note": "None up to 923 K in r²SCAN+rVV10 and RPBE. Any metal from the precursor by itself grows at this compound face's rates, though it would soon cover the face, so such growth may be false. MoBr3 leaves as fast as its vapour pressure in the model allows at 400 °C in r²SCAN+rVV10. That rate is an upper bound, and the pressure can be several powers of ten off, so any etching, onset or end of growth there is unsure. Near or below the simulated amounts of Br*, DFT's layers rebuild the face or react, so their saturation is unsure, and a real face may go on reacting.", "rev-vdW-DF2": 648.0, "optB88-vdW": 698.0}, {"member": "tetragonal MoSi₂(110)", "note": "None up to 923 K in r²SCAN+rVV10. Any metal from the precursor by itself grows at this compound face's rates, though it would soon cover the face, so such growth may be false. MoBr3 leaves as fast as its vapour pressure in the model allows at 400 °C in r²SCAN+rVV10. That rate is an upper bound, and the pressure can be several powers of ten off, so any etching, onset or end of growth there is unsure.", "rev-vdW-DF2": 798.0, "optB88-vdW": 798.0, "RPBE": 648.0}, {"member": "tetragonal MoSi₂(112)", "note": "None up to 923 K in r²SCAN+rVV10. Any metal from the precursor by itself grows at this compound face's rates, though it would soon cover the face, so such growth may be false. MoBr3 leaves as fast as its vapour pressure in the model allows at 400 °C in r²SCAN+rVV10. That rate is an upper bound, and the pressure can be several powers of ten off, so any etching, onset or end of growth there is unsure.", "rev-vdW-DF2": 798.0, "optB88-vdW": 848.0, "RPBE": 923.0}], "agreement": {"margin": 25.0, "all methods but RPBE": {"on_each_member's_sign": {"agree": 5, "disagree": 0}, "on_each_pair's_order": {"agree": 6, "disagree": 0, "too_close_to_tell": 4}}, "all methods": {"on_each_member's_sign": {"agree": 5, "disagree": 0}, "on_each_pair's_order": {"agree": 6, "disagree": 0, "too_close_to_tell": 4}}, "optB88-vdW against rev-vdW-DF2": {"on_each_member's_sign": {"agree": 5, "disagree": 0}, "on_each_pair's_order": {"agree": 6, "disagree": 0, "too_close_to_tell": 4}, "mean_difference": 25.0, "mean_absolute_difference_as_percent_of_the_mean_size": 4.7, "mean_absolute_difference_in_changes_between_members_as_percent_of_their_mean_size": 40.0}, "RPBE against rev-vdW-DF2": {"on_each_member's_sign": {"agree": 2, "disagree": 0}, "on_each_pair's_order": {"agree": 0, "disagree": 0, "too_close_to_tell": 1}, "mean_difference": -12.5, "mean_absolute_difference_as_percent_of_the_mean_size": 17.2, "mean_absolute_difference_in_changes_between_members_as_percent_of_their_mean_size": null}}}, {"quantity": "the width of the film's window of self-limited growth up to 400 °C, in K (25 for each temperature in it)", "methods_and_checks": ["Our own mean-field simulations of thermal ALD on one face of the film, every 25 °C from 50 to 650 °C, with rate constants from plane-wave DFT: rev-vdW-DF2's structures and vibrations, and each functional's single points. Doses are 10 Pa of the precursor for 2 s and 100 Pa of each co-reactant for 10 s. optB88-vdW is close kin to rev-vdW-DF2, and RPBE has no dispersion, which can give a molecule a false barrier to landing. The model has only the film's own surface and buries free carbon only where a quantity says so, so it can miss the decomposition that ends a real window. It assumes that by-products never return, so that an uphill cycle can run, that a dose of Si or B limits itself, and that just one layer of a compound film can react in a cycle, and mixes freely. It also assumes that H and a co-reactant's own species don't crowd the precursor's, though in DFT's layers they do. Many windows rest on that, so a note gives rev-vdW-DF2's value with shared crowding where it differs. Each cycle has its own list of steps, whose choice can change a carbon-bearing precursor's growth hundreds of times, and decide whether there is any. A full layer can jam, since a step's products need their whole size in it, which can give a false lack of growth. Growth counts as the film's where it's near its composition, the precursor doesn't go on depositing with its residues, and no one foreign solid stays favoured, with over one atom a nm² of its foreign elements on the face, through all the doses (in unlimited growth, the precursor's) of the last cycle, or of most of the last ones where they swing. One usually is after some dose, so a real film may be impure. Growth doesn't count as self-limited where a longer dose of the precursor, or of a co-reactant with Al or Zn, was found to raise the deposit steeply, to several layers. All four functionals put every checked deposition from a halide, a carbonyl or RuO4 too far uphill, by about half of its enthalpy's mean size, so a lack of growth, or etching, may be false even where they agree. This model missed our pass mark against published processes (70% of each outcome right, and temperatures within 50 K, better than guessing their median and 75% in order). So did an earlier version, whose cases guided its changes. It ran at its own doses, on flat faces, and is fitted to no case, but wasn't built blind to any. Growth counted, self-limited or not, at any temperature that the paper tried, unless one foreign solid stayed favoured. The figures are rev-vdW-DF2's. Its new cases are too few for a pass. Of 6 processes that grew the metal, it grew it in 3, but all of those are just old cases with one more dose. In 6 that grew an oxide or a nitride, it grew no metal, but nothing else either. For 7 precursors, its temperatures of decomposition were a mean 219 K from the published ones (42% of the absolute temperature; +162 K with its sign), or 120 K (23%; +40 K) if their carbon can become graphite, against 85 K for guessing their median. Many of the published ones are only upper bounds, and one is disputed. On the old cases, which are no test of the changes, it grew the metal in 19 of the 24 that did (RPBE in 4, and rev-vdW-DF2 in 2 if every adsorbate crowds every other), and wrongly in 3 of the 11 that didn't. It was off by 78 K (16%; +58 K) in 18 lowest reported temperatures of growth, against 47 K for guessing, and by 267 K (50%; +255 K) in 8 of decomposition, or 126 K (24%; +37 K) with graphite, against 86 K. Temperatures outside 50 to 650 °C count as those ends, and without graphite 9 of the 15 precursors didn't decompose below 650 °C. Most of the processes that grew the metal burn the ligands of Ru, Rh or Ir, and none confirms the model's growth from a chloride, or of a silicide or an aluminide. The model also missed our pass mark on published processes for Co, Cu, Ni, Pt, W and four nitrides, with no silicide or aluminide among them. They were listed beforehand, but the model was then changed after runs on closely related cycles, and a few weren't calculated. In rev-vdW-DF2 it grew the metal in 13 of 15 that did (7 if every adsorbate crowds every other, and 4 in RPBE), though two of those were only a Cu precursor's own decomposition. The count stayed at 13 until more of nitrogen's steps were added, which made it 14, but that came after these results had been seen, so the gain is no test. It grew the metal in just 2 of 12 more that had been set aside as poorer tests. It grew a conducting nitride in 2 of 10 that did, and only from 450 °C. Of 28 that gave an oxide, another nitride or nothing, it wrongly grew the conductor in 11 (4 with that crowding), and nothing in 14. With O₂ or O₃ as the only co-reactant, all 12 processes of Co, Cu, Ni and W really gave oxides, but it gave the metal in 7. It was off by a mean 122 K (23% of the absolute temperature; +89 K with its sign) in 11 lowest reported temperatures of growth, most of all on the nitrides, against 79 K for guessing their median. In 11 temperatures of decomposition, many only bounds and none on Cu or Ni, it was off by 264 K (51%; +264 K), or 135 K (26%; +84 K) with graphite, against 66 K. Those figures count as 650 °C the 2 that didn't grow below that, and the 7 that didn't decompose (1 with graphite)."], "members": [{"member": "Mo₃Si(110)", "note": "With shared crowding, 100 K. At 175 °C rev-vdW-DF2 favours solid MoBr2 after MoBr4, by 0.18 eV an atom. The model keeps such atoms on top, for another dose to remove, so a real film may be less pure, or that solid. Any metal from the precursor by itself grows at this compound face's rates, though it would soon cover the face, so such growth may be false. MoBr3 leaves as fast as its vapour pressure in the model allows at 400 °C in r²SCAN+rVV10. That rate is an upper bound, and the pressure can be several powers of ten off, so any etching, onset or end of growth there is unsure. Up to 400 °C the film is etched as MoCl4 in only some functionals (400 °C in RPBE), so that may be their error.", "r²SCAN+rVV10": 0.0}, {"member": "Mo₅Si₃(110)", "note": "Any metal from the precursor by itself grows at this compound face's rates, though it would soon cover the face, so such growth may be false. MoBr3 leaves as fast as its vapour pressure in the model allows at 350 to 400 °C in rev-vdW-DF2; 400 to 425 °C in r²SCAN+rVV10; 375 to 400 °C in optB88-vdW. That rate is an upper bound, and the pressure can be several powers of ten off, so any etching, onset or end of growth there is unsure.", "rev-vdW-DF2": 0.0, "r²SCAN+rVV10": 0.0, "optB88-vdW": 0.0, "RPBE": 0.0}, {"member": "hexagonal MoSi₂(10-11)", "note": "Any metal from the precursor by itself grows at this compound face's rates, though it would soon cover the face, so such growth may be false. MoBr3 leaves as fast as its vapour pressure in the model allows at 400 °C in r²SCAN+rVV10. That rate is an upper bound, and the pressure can be several powers of ten off, so any etching, onset or end of growth there is unsure. Up to 400 °C the film is etched as MoBr3 in only some functionals (400 °C in RPBE), so that may be their error. At 400 °C that gas's vapour pressure is about 1e-4 Pa in rev-vdW-DF2, 1e-5 Pa in r²SCAN+rVV10, 1e-4 Pa in optB88-vdW and 1e8 Pa in RPBE. In rev-vdW-DF2 at 375 to 400 °C a dose converts or removes nearly all of the main solid in the one layer within reach, so with a deeper reach it might go on. Near or below the simulated amounts of Br* and Cl*, DFT's layers rebuild the face or react, so their saturation is unsure, and a real face may go on reacting.", "rev-vdW-DF2": 0.0, "r²SCAN+rVV10": 0.0, "optB88-vdW": 0.0, "RPBE": 0.0}, {"member": "tetragonal MoSi₂(110)", "note": "With shared crowding, 75 K. Any metal from the precursor by itself grows at this compound face's rates, though it would soon cover the face, so such growth may be false. MoBr3 leaves as fast as its vapour pressure in the model allows at 350 to 400 °C in rev-vdW-DF2; 400 to 500 °C in r²SCAN+rVV10; 375 to 425 °C in optB88-vdW. That rate is an upper bound, and the pressure can be several powers of ten off, so any etching, onset or end of growth there is unsure. In rev-vdW-DF2 at 350 to 400 °C a dose converts or removes nearly all of the main solid in the one layer within reach, so with a deeper reach it might go on."}, {"member": "tetragonal MoSi₂(112)", "note": "Any metal from the precursor by itself grows at this compound face's rates, though it would soon cover the face, so such growth may be false. MoBr3 leaves as fast as its vapour pressure in the model allows at 400 °C in r²SCAN+rVV10. That rate is an upper bound, and the pressure can be several powers of ten off, so any etching, onset or end of growth there is unsure.", "rev-vdW-DF2": 0.0, "r²SCAN+rVV10": 0.0, "optB88-vdW": 0.0, "RPBE": 0.0}]}]}